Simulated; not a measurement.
{"property": "how strain changes a point defect's energies", "host": "polar Hf0.5Zr0.5O2 with its cations ordered", "formula": "HfZrO4", "defect": "Mg on a site of Hf paired with Ti on a site of Hf", "symbol": "Mg_Hf–Ti_Hf", "method": "Plane-wave PAW DFT, in a supercell of 144 sites with one k-point away from Γ, Gaussian smearing of 0.01 eV and no symmetry, at 0 K and without vibrations, dispersion or spin–orbit coupling. Each charge starts from its own lowest site, structure and spin, which a search of many sites, rebonded shapes and random moves had found in r²SCAN and HSE06, without strain and with an older build. At the charge 0 the start is instead a lower state that another HSE06 run had found. HSE06 relaxed the atoms to 0.005 eV/Å without strain, and to 0.01 at each strain of the series. DD-r²SCAN and r²SCAN each moved the atoms again, without strain. Each method has its own lattice and elastic constants, and its cutoff's middle is 510 eV in HSE06, 570 eV in DD-r²SCAN and 570 eV in r²SCAN. DD-r²SCAN is a dielectric-dependent global hybrid on r²SCAN, whose 20.5% of exact exchange is the inverse of r²SCAN's optical permittivity. Each relaxed cell was searched for lower electronic states, with an open shell's net spin held. A strained one starts from the unstrained structure and magnetic order, so another form may come lower under strain. Dipoles come from the stress less the perfect supercell's, averaged over the defect's own symmetry. Charged formation energies have Kumagai and Oba's correction, with r²SCAN's static permittivity and its slope in the strain. Their dipoles take the band edge's own slope, in place of the program's estimated offset.", "known_error": "Against measurements, and as a share of their mean size, HSE06 missed the volumes of 12 dopants in Si, Ge, GaAs and diamond by 20% on average, the pressure shifts of 16 levels in Si, Ge, GaAs and InP by 19%, and the traceless dipoles of 6 defects in Si and diamond by 26%, with every clear sign right. Most of those levels' shifts are largely the band's own. No other host was checked, and so no oxide or nitride.", "definitions": "Strain and stress are positive in tension. The conventional cell's a lies along x and its b in the plane of x and y, and tensors are listed as xx, yy, zz, yz, xz and xy. The elastic dipole is minus the formation energy's slope in the strain, with the atoms' chemical potentials fixed. The relaxation volume is that energy's slope in the pressure, where 1 Å³ is 6.24 meV/GPa. It's the crystal's change of volume at a fixed number of sites. An atom's listed neighbours are only its nearest, and may leave out bonds that are over about a tenth longer. A charged defect's values depend on where its electrons go, and have the Fermi level tied to the valence band's top unless they name the conduction band. Where a strain splits either edge, dipoles and slopes take its mean, while the series takes the highest valence state and the lowest conduction one. Under biaxial strain the crystal is a film on the named plane with a free face, and under uniaxial stress a bar along the named direction with free sides, both by linear elasticity. The values hold only for the printed form and its copies under the host's symmetry. Any form on an unlike site or along an unlike bond wasn't strained, though it can lie close in energy and have slopes of the other sign.", "notes": ["At the charge -3: In the search this pair lay above its separated parts at every Fermi level, so it isn't bound, and would last only while they can't move.", "By the search and further runs it can also take the charge -4 and +2, at which it wasn't strained.", "All the methods share a supercell and k-point that needn't have the host's symmetry. Where an unpaired electron has nearly equal orbitals to choose from, that can pick one or turn the dipole."], "host_crystal": {"space_group": "Pc", "a_b_c_Å": {"HSE06": [5.256, 5.046, 5.072], "DD-r²SCAN": [5.242, 5.034, 5.059], "r²SCAN": [5.265, 5.051, 5.078]}, "β_in_HSE06_degrees": 90.2, "volume_per_atom_Å3": {"HSE06": 11.21, "DD-r²SCAN": 11.13, "r²SCAN": 11.25}, "bulk_modulus_GPa": {"HSE06": 215, "DD-r²SCAN": 227, "r²SCAN": 214}, "elastic_constants_in_HSE06_GPa": {"C11": 370, "C12": 141, "C13": 105, "C22": 415, "C23": 132, "C25": 3, "C33": 406, "C35": 3, "C44": 95, "C46": -2, "C55": 88, "C66": 130}, "band_gap_eV": {"HSE06": 5.63, "DD-r²SCAN": 6.36, "r²SCAN": 4.47}, "gap_under_pressure_meV_per_GPa": {"HSE06": 10.9, "DD-r²SCAN": 13.5, "r²SCAN": 13.0}, "dipole_to_add_per_unit_charge_for_the_conduction_band_in_HSE06_eV": [-0.3, 3.6, 4.3, 0.0, 0.6, 0.0]}, "states": [{"charge": 0, "net_spin_μB": 0, "structure_in_HSE06": {"point_group_within_0.1_Å": "1", "in_words": "One Ti has 4 O at 1.84 to 1.96 Å and 2 O at 2.21 to 2.25 Å, and lies 0.20 Å from a site of Hf, which in the perfect crystal has 7 neighbours at a mean 2.15 Å. One Mg has 6 O at 1.97 to 2.34 Å, and lies 0.31 Å from a site of Hf, which in the perfect crystal has 7 neighbours at a mean 2.15 Å. One O lies between the sites, with 1 O at 1.45 Å, 1 Mg at 1.97 Å and 1 Zr at 2.19 Å. A site of O, which in the perfect crystal has 3 neighbours at a mean 2.11 Å, is empty, with 1 Zr at 2.23 Å, 1 Mg at 2.31 Å and 1 Ti at 2.33 Å from its middle. The host's other largest moves are O by 0.39 Å and O by 0.32 Å.", "nearest_atoms_Å": ["Ti -1.88 -1.35 0.43", "Mg 0.89 1.65 0.49", "O 0.98 -0.02 -0.54", "O 2.42 0.18 -0.56", "O -2.44 0.20 -0.38", "O -3.11 -2.26 1.54", "O -1.21 -0.32 1.95", "O -0.74 -2.28 -0.88", "O -0.54 2.44 1.61", "O 2.15 2.82 1.61", "O 2.01 2.77 -0.98", "Zr 0.68 -1.27 -2.30", "O -0.53 -2.67 1.57", "O 1.42 0.42 2.24", "O -3.37 -2.32 -0.94", "O -0.74 2.44 -0.99"]}, "Bader_charges_and_volumes_in_HSE06": "Ti +2.41 e and 7.4 Å³; Mg +1.77 e and 4.7 Å³; O -0.75 e and 12.2 Å³; the perfect host's Hf +2.78 e and 9.7 Å³; the perfect host's O -1.38 e and 11.9 Å³; the perfect host's Zr +2.74 e and 9.8 Å³", "elastic_dipole_eV": {"HSE06": [-6.5, -2.8, 1.6, -0.9, -2.6, -0.5], "DD-r²SCAN": [-7.3, -3.0, 1.5, -0.8, -3.0, -0.3], "r²SCAN": [-6.6, -2.1, 2.0, -0.8, -2.8, -0.3]}, "relaxation_volume_Å3": {"HSE06": -2.0, "DD-r²SCAN": -2.0, "r²SCAN": -1.7}, "slopes_of_the_formation_energy": {"meV_per_%_of_biaxial_strain": {"(0 0 1)": {"HSE06": 101, "DD-r²SCAN": 111, "r²SCAN": 99}}, "meV_per_%_of_strain_under_uniaxial_stress": {"[1 0 0]": {"HSE06": 59, "DD-r²SCAN": 67, "r²SCAN": 64}}}}, {"charge": -2, "net_spin_μB": 0, "structure_in_HSE06": {"point_group_within_0.1_Å": "1", "in_words": "One Mg has 6 O at 2.05 to 2.34 Å, and lies on a site of Hf, which in the perfect crystal has 7 neighbours at a mean 2.15 Å. One Ti has 1 O at 1.77 Å, 4 O at 1.95 to 2.07 Å and 1 O at 2.28 Å, and lies on a site of Hf, which in the perfect crystal has 7 neighbours at a mean 2.15 Å.", "nearest_atoms_Å": ["Mg -1.35 -1.26 0.04", "Ti 1.35 1.25 -0.04", "O 0.48 -0.08 -0.82", "O 1.80 0.37 1.64", "O 3.04 0.38 -0.75", "O -2.27 0.35 -0.83", "O -0.03 2.32 1.09", "O 2.24 2.64 -1.29", "O -2.77 -2.32 1.16", "O -0.81 -0.34 1.85", "O -0.27 -2.63 -1.34", "O -0.08 -2.71 1.22", "O 2.56 2.73 1.21"]}, "Bader_charges_and_volumes_in_HSE06": "Mg +1.77 e and 5.0 Å³; Ti +2.40 e and 7.2 Å³", "elastic_dipole_eV": {"HSE06": [-2.3, 0.0, 0.7, -1.1, 2.4, 1.6], "DD-r²SCAN": [-3.5, -0.5, 0.3, -0.8, 1.9, 1.7], "r²SCAN": [-3.5, -0.3, 0.5, -0.6, 1.7, 1.6]}, "relaxation_volume_Å3": {"HSE06": -0.5, "DD-r²SCAN": -0.9, "r²SCAN": -0.9}, "relaxation_volume_with_the_Fermi_level_at_the_conduction_band_Å3": {"HSE06": -4.0, "DD-r²SCAN": -5.2, "r²SCAN": -5.0}, "slopes_of_the_formation_energy": {"meV_per_%_of_biaxial_strain": {"(0 0 1)": {"HSE06": 27, "DD-r²SCAN": 42, "r²SCAN": 41}}, "meV_per_%_of_strain_under_uniaxial_stress": {"[1 0 0]": {"HSE06": 23, "DD-r²SCAN": 34, "r²SCAN": 34}}}}, {"charge": -3, "net_spin_μB": 1, "structure_in_HSE06": {"point_group_within_0.04_Å": "1", "in_words": "One Mg has 6 O at 2.05 to 2.30 Å, and lies on a site of Hf, which in the perfect crystal has 7 neighbours at a mean 2.15 Å. One Ti has 6 O at 2.02 to 2.21 Å, and lies on a site of Hf, which in the perfect crystal has 7 neighbours at a mean 2.15 Å. The largest moments, in μB, are 0.88 on Ti.", "nearest_atoms_Å": ["Mg 1.27 -1.28 0.01", "Ti -1.27 1.27 -0.01", "O -0.87 0.38 1.75", "O 0.29 0.28 -0.88", "O -2.30 -0.32 -0.81", "O 1.79 -0.33 1.83", "O -0.16 -2.34 1.15", "O -0.34 2.70 -1.32", "O 2.99 -0.29 -0.86", "O -2.78 2.32 1.16", "O -0.12 2.72 1.20", "O 2.51 -2.73 1.21", "O 2.35 -2.77 -1.38"]}, "Bader_charges_and_volumes_in_HSE06": "Mg +1.77 e and 4.9 Å³; Ti +2.09 e and 8.4 Å³", "elastic_dipole_eV": {"HSE06": [-1.8, 7.7, 7.3, 0.4, 0.4, -0.1], "DD-r²SCAN": [-2.2, 7.9, 7.6, 0.6, 0.1, -0.1], "r²SCAN": [-2.2, 7.5, 7.3, 0.5, 0.1, -0.2]}, "relaxation_volume_Å3": {"HSE06": 2.9, "DD-r²SCAN": 3.0, "r²SCAN": 2.9}, "relaxation_volume_with_the_Fermi_level_at_the_conduction_band_Å3": {"HSE06": -2.3, "DD-r²SCAN": -3.5, "r²SCAN": -3.3}, "slopes_of_the_formation_energy": {"meV_per_%_of_biaxial_strain": {"(0 0 1)": {"HSE06": -16, "DD-r²SCAN": -12, "r²SCAN": -8}}, "meV_per_%_of_strain_under_uniaxial_stress": {"[1 0 0]": {"HSE06": 52, "DD-r²SCAN": 59, "r²SCAN": 57}}}}], "levels": [{"transition": "(0/-2)", "notes": ["These charges' lowest forms are different centres, on unlike sites, along unlike axes or with their parts exchanged. So this level and its shifts hold only if the defect can move from one to the other."], "above_the_valence_band_eV": {"HSE06": 1.55, "DD-r²SCAN": 1.82, "r²SCAN": 0.69}, "growth_of_its_distance_from_the_valence_band_meV_per_GPa": {"HSE06": 5, "DD-r²SCAN": 4, "r²SCAN": 3}, "growth_of_its_distance_from_the_conduction_band_meV_per_GPa": {"HSE06": 6, "DD-r²SCAN": 10, "r²SCAN": 10}}, {"transition": "(-2/-3)", "notes": ["These charges' lowest forms are different centres, on unlike sites, along unlike axes or with their parts exchanged. So this level and its shifts hold only if the defect can move from one to the other."], "above_the_valence_band_eV": {"HSE06": 4.14, "DD-r²SCAN": 4.45, "r²SCAN": 3.68}, "growth_of_its_distance_from_the_valence_band_meV_per_GPa": {"HSE06": 22, "DD-r²SCAN": 24, "r²SCAN": 24}, "growth_of_its_distance_from_the_conduction_band_meV_per_GPa": {"HSE06": -11, "DD-r²SCAN": -11, "r²SCAN": -11}}], "agreement_of_the_methods": "Each of the defect's volumes and slopes has 3 methods. Of the 15 that aren't close to zero, they agree on every sign, and their range is a median 24% of the largest size. They agree on the order of the charges' volumes.", "series_in_HSE06": {"hydrostatic_pressure": {"volume_change_%": [-1.5, 0.0, 1.5], "pressure_GPa": [3.38, 0.0, -3.06], "band_gap_eV": [5.668, 5.627, 5.598], "charge_0": {"change_in_formation_energy_meV": [-48, 0, 31], "mean_distance_from_Ti_to_its_4_nearest_O_Å": [1.912, 1.912, 1.91], "mean_distance_from_Mg_to_its_4_nearest_O_Å": [2.032, 2.042, 2.051]}, "charge_-2": {"change_in_formation_energy_meV": [-27, 0, 0], "mean_distance_from_Mg_to_its_5_nearest_O_Å": [2.138, 2.146, 2.154], "mean_distance_from_Ti_to_its_2_nearest_O_Å": [1.876, 1.861, 1.854]}, "charge_-3": {"change_in_formation_energy_meV": [59, 0, -67], "mean_distance_from_Mg_to_its_5_nearest_O_Å": [2.13, 2.139, 2.148], "mean_distance_from_Ti_to_its_6_nearest_O_Å": [2.104, 2.109, 2.112]}, "(0/-2)_between_different_centres_above_the_valence_band_eV": [1.556, 1.546, 1.53], "(-2/-3)_between_different_centres_above_the_valence_band_eV": [4.223, 4.137, 4.07]}, "biaxial_strain_on_(0 0 1)": {"strain_%": [-2.0, -1.0, 0.0, 1.0, 2.0], "stress_GPa": [-10.21, -4.89, 0.0, 4.36, 8.01], "volume_change_per_unit_strain": 1.42, "band_gap_eV": [5.648, 5.638, 5.627, 5.625, 5.643], "rise_of_the_valence_top_beyond_its_mean_slope_meV": [0, -1, 0, -4, -19], "charge_0": {"change_in_formation_energy_meV": [-273, -119, 0, 83, 123], "mean_distance_from_Ti_to_its_4_nearest_O_Å": [1.916, 1.915, 1.912, 1.906, 1.895], "mean_distance_from_Mg_to_its_4_nearest_O_Å": [2.025, 2.034, 2.042, 2.048, 2.053]}, "charge_-2": {"change_in_formation_energy_meV": [-182, -60, 0, 2, -42], "mean_distance_from_Mg_to_its_5_nearest_O_Å": [2.136, 2.141, 2.146, 2.151, 2.154], "mean_distance_from_Ti_to_its_2_nearest_O_Å": [1.898, 1.881, 1.861, 1.851, 1.851]}, "charge_-3": {"change_in_formation_energy_meV": [-52, 0, 0, -38, -103], "mean_distance_from_Mg_to_its_5_nearest_O_Å": [2.12, 2.13, 2.139, 2.147, 2.154], "mean_distance_from_Ti_to_its_6_nearest_O_Å": [2.101, 2.106, 2.109, 2.108, 2.108]}, "(0/-2)_between_different_centres_above_the_valence_band_eV": [1.591, 1.576, 1.546, 1.505, 1.463], "(-2/-3)_between_different_centres_above_the_valence_band_eV": [4.266, 4.197, 4.137, 4.097, 4.076]}, "uniaxial_stress_along_[1 0 0]": {"strain_%": [-1.0, 0.0, 1.0], "stress_GPa": [-3.24, 0.0, 2.98], "volume_change_per_unit_strain": 0.55, "band_gap_eV": [5.607, 5.627, 5.648], "charge_0": {"change_in_formation_energy_meV": [-66, 0, 52], "mean_distance_from_Ti_to_its_4_nearest_O_Å": [1.916, 1.912, 1.907], "mean_distance_from_Mg_to_its_4_nearest_O_Å": [2.042, 2.042, 2.041]}, "charge_-2": {"change_in_formation_energy_meV": [-38, 0, 9], "mean_distance_from_Mg_to_its_5_nearest_O_Å": [2.149, 2.146, 2.143], "mean_distance_from_Ti_to_its_2_nearest_O_Å": [1.871, 1.861, 1.856]}, "charge_-3": {"change_in_formation_energy_meV": [-61, 0, 40], "mean_distance_from_Mg_to_its_5_nearest_O_Å": [2.14, 2.139, 2.138], "mean_distance_from_Ti_to_its_6_nearest_O_Å": [2.11, 2.109, 2.106]}, "(0/-2)_between_different_centres_above_the_valence_band_eV": [1.56, 1.546, 1.524], "(-2/-3)_between_different_centres_above_the_valence_band_eV": [4.114, 4.137, 4.167]}}, "run_times": ["HSE06 relaxation and search for lower states of the perfect supercell, in the DFT code (144 atoms): 38 s on one H100.", "HSE06 relaxation and search for lower states, in the DFT code, 3 runs (144 atoms): 40 to 65 s each on one H100.", "HSE06 relaxations and searches for lower states under strain of the perfect supercell, in the DFT code, 2 runs (144 atoms): 71 to 140 s each on one H200.", "HSE06 relaxations and searches for lower states under strain of the perfect supercell, in the DFT code (144 atoms): 72 s on one H100.", "HSE06 relaxations and searches for lower states under strain, in the DFT code, 3 runs (144 atoms): 265 to 417 s each on one H100.", "DD-r²SCAN relaxation and search for lower states of the perfect supercell, in the DFT code (144 atoms): 51 s on one H100.", "DD-r²SCAN relaxation and search for lower states, in the DFT code, 3 runs (144 atoms): 52 to 98 s each on one H100.", "r²SCAN relaxation and search for lower states of the perfect supercell, in the DFT code (144 atoms): 185 s on 8 vCPUs (AMD EPYC).", "r²SCAN relaxation and search for lower states, in the DFT code, 3 runs (144 atoms): 375 to 902 s each on 8 vCPUs (AMD EPYC 9755, Intel Xeon)."]}